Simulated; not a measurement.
{"formula": "Cs2PtTeO6", "space_group": "P-3m1", "property": "phonon spectrum", "method": {"name": "harmonic phonons by finite displacements in r²SCAN", "program": "The DFT code for the forces and phonopy 4.13 for the interpolation, with our own scripts for the force constants and sums", "known_error": "In our tests of r²SCAN on insulators without moments, the highest optical frequency at Γ, without any longitudinal shift, was typically 1.3% from the measured one (91 crystals) and the entropy at 298 K 1.2% (62), with nine in ten within about 6 and 4%, but one soft polar mode was 30% too low."}, "notes": ["The force constants are from frozen waves at 4 distinct wavevectors, on a superlattice that is at least 10 Å across.", "The LO–TO splitting is from Born charges and ε∞ found by perturbation theory with r²SCAN.", "The optical frequencies at Γ are without the shift of the longitudinal modes.", "The sums over the modes are given whether or not the crystal survives to each temperature, and leave out anharmonicity and thermal expansion.", "An instability between the calculated wavevectors could be missed, as could a weak one to a uniform strain.", "The Debye temperature is that of a Debye spectrum with the same mean frequency, and can lie far from the usual one, which rests on the sound waves.", "The dispersion's lines are in the reciprocal axes of the conventional cell, and run from Γ up to the wave that doubles the primitive cell. A point with * is interpolated, which is least sure for the lowest branches, and can make a real mode imaginary. At ζ = 0 the longitudinal modes have their shift for that direction.", "The values leave out spin–orbit coupling.", "The remaining notes are on the crystal's structure and ground state.", "In our tests on compounds of Rh, Ir, Pd, Pt or Au with oxygen or a halogen, the gap in r²SCAN was typically 30 to 50% narrower than HSE06's, which may itself be too wide.", "With spin–orbit coupling a gap in r²SCAN is usually too narrow, so it needn't be nearer the real one than the gap without."], "caution": "Some of these results are doubtful; see the notes after them.", "values": {"has_imaginary_modes": null, "highest_frequency_cm-1": 707, "optical_frequencies_at_gamma_cm-1": [25, 34, 70, 70, 75, 75, 102, 172, 172, 241, 323, 323, 344, 377, 377, 427, 448, 448, 501, 501, 507, 581, 581, 645, 645, 666, 698], "highest_longitudinal_frequency_at_gamma_cm-1": 707, "frequencies_at_zone_boundary_cm-1": {"M": [12, 25, 28, 32, 56, 62, 63, 79, 85, 111, 173, 174, 245, 323, 332, 343, 378, 386, 424, 449, 455, 501, 501, 506, 580, 589, 645, 667, 668, 695], "L": [30, 30, 52, 61, 66, 67, 84, 85, 106, 106, 156, 224, 235, 260, 361, 374, 384, 396, 419, 421, 505, 506, 508, 530, 588, 595, 635, 644, 669, 682], "A": [37, 38, 51, 51, 59, 59, 85, 85, 106, 106, 150, 221, 235, 260, 360, 360, 384, 384, 419, 419, 505, 505, 526, 541, 588, 588, 636, 636, 672, 694]}, "dispersion_cm-1": {"(ζ, 0, 0)": {"ζ = 0": [0, 0, 0, 25, 34, 70, 70, 75, 102, 102, 172, 173, 241, 323, 323, 344, 377, 384, 427, 448, 455, 501, 501, 507, 581, 581, 645, 666, 670, 698], "ζ = 1/4*": [8, 21, 24, 32, 40, 62, 66, 78, 95, 107, 173, 173, 243, 323, 327, 343, 377, 385, 426, 449, 455, 501, 501, 507, 581, 585, 645, 666, 669, 697], "ζ = 1/2": [12, 25, 28, 32, 56, 62, 63, 79, 85, 111, 173, 174, 245, 323, 332, 343, 378, 386, 424, 449, 455, 501, 501, 506, 580, 589, 645, 667, 668, 695]}, "(ζ, ζ, 0)": {"ζ = 0": [0, 0, 0, 25, 34, 70, 70, 75, 102, 102, 172, 173, 241, 323, 323, 344, 377, 384, 427, 448, 455, 501, 501, 507, 581, 581, 645, 666, 670, 698], "ζ = 1/3*": [11, 26, 26, 50, 50, 53, 74, 74, 83, 111, 174, 174, 246, 328, 328, 343, 382, 382, 424, 452, 452, 501, 501, 506, 584, 584, 657, 657, 667, 695], "ζ = 1/2": [12, 25, 28, 32, 56, 62, 63, 79, 85, 111, 173, 174, 245, 323, 332, 343, 378, 386, 424, 449, 455, 501, 501, 506, 580, 589, 645, 667, 668, 695]}, "(0, 0, ζ)": {"ζ = 0": [0, 0, 0, 34, 40, 70, 70, 75, 75, 102, 172, 172, 241, 323, 323, 377, 377, 380, 448, 448, 501, 501, 507, 543, 581, 581, 645, 645, 666, 707], "ζ = 1/4*": [22, 22, 34, 36, 67, 67, 77, 77, 125, 130, 145, 145, 233, 340, 340, 341, 382, 382, 433, 433, 504, 504, 517, 543, 584, 584, 641, 641, 668, 702], "ζ = 1/2": [37, 38, 51, 51, 59, 59, 85, 85, 106, 106, 150, 221, 235, 260, 360, 360, 384, 384, 419, 419, 505, 505, 526, 541, 588, 588, 636, 636, 672, 694]}}, "density_of_states": {"bin_width_cm-1": 40, "percent_of_modes": [9, 16, 6, 6, 3, 3, 1, 1, 7, 8, 5, 3, 10, 2, 7, 2, 8, 3]}, "mean_frequency_cm-1": 323, "mean_frequency_by_element_cm-1": {"Cs": 54, "Pt": 190, "Te": 241, "O": 449}, "debye_temperature_of_the_mean_frequency_K": 620, "widest_gap_cm-1": 40, "branch_groups": [{"branches": 13, "range_cm-1": [0, 246], "kinetic_energy_percent": {"Cs": 46, "O": 23, "Pt": 17, "Te": 14}}, {"branches": 5, "range_cm-1": [260, 396], "kinetic_energy_percent": {"O": 77, "Te": 16}}, {"branches": 6, "range_cm-1": [419, 543], "kinetic_energy_percent": {"O": 91}}, {"branches": 2, "range_cm-1": [580, 595], "kinetic_energy_percent": {"O": 95}}, {"branches": 3, "range_cm-1": [635, 672], "kinetic_energy_percent": {"O": 94}}, {"branches": 1, "range_cm-1": [681, 707], "kinetic_energy_percent": {"O": 91}}], "zero_point_energy_meV_per_atom": 60.1, "vibrational_free_energy_meV_per_atom": {"50 K": 59, "100 K": 55, "200 K": 38, "298 K": 14, "600 K": -97, "1000 K": -299}, "vibrational_entropy_J_per_K_mol_atoms": {"50 K": 5.6, "100 K": 11.2, "200 K": 20.1, "298 K": 27.1, "600 K": 42.3, "1000 K": 54.5}, "isochoric_heat_capacity_J_per_K_mol_atoms": {"50 K": 6.6, "100 K": 10.0, "200 K": 15.9, "298 K": 19.5, "600 K": 23.2, "1000 K": 24.3}, "isochoric_specific_heat_at_298_K_J_per_g_K": 0.284, "mean_on_site_force_constant_N_per_m": {"Cs": 27, "Pt": 713, "Te": 680, "O": 218}, "rms_displacement_along_one_axis_at_298_K_Å": null, "rms_displacement_along_one_axis_at_0_K_Å": null, "rms_displacement_by_axis_at_298_K_Å": null}, "structure": {"cell": {"a": 6.434, "c": 5.432}, "sites": [["Cs", "2d", "1/3", "2/3", 0.1992], ["Pt", "1a", 0, 0, 0], ["Te", "1b", 0, 0, 0.5], ["O", "6i", 0.1315, 0.8685, 0.7385]], "relaxed_in": "r²SCAN", "starting_structure": "a guess, made by putting other elements into another crystal's structure, and relaxing or resizing it with learned potentials"}, "ground_state": {"method": "r²SCAN", "program": "dft", "energy_above_hull_meV_per_atom": 0, "magnetic_order": "none"}, "notes_on_the_results": {"notes": ["The zone's boundary is listed only where a wave doubles the cell. The softest mode there has 46% of its kinetic energy on Pt, 29% on Te and 23% on O, and moves the atoms mostly along c.", "A mode at Γ or on the zone's boundary is too soft, beside the calculation's noise, to be sure of its frequency or that it's real, so the displacements are unsettled and may be far off, and the sums at 50 to 200 K are less sure than the rest."]}, "run_times": {"this_property": ["r²SCAN single point, 11 runs (10 atoms, 144 k-points): 15 to 54 s each on 4 vCPUs (Intel Xeon), summing to 8.2 min.", "r²SCAN single point, 24 runs (20 atoms, 72 k-points): 9 to 38 s each on 16 vCPUs, summing to 8.7 min.", "r²SCAN DFPT permittivity and Born charges with their ground state (10 atoms, 60 k-points, further k-points of its own for the field's response): 10 s on 16 vCPUs (AMD EPYC).", "phonopy, phonon spectrum and thermal properties from given force constants (10 atoms): 3 s on 4 vCPUs (AMD EPYC).", "phonopy, phonon density of states from given force constants (10 atoms): 3 s on 4 vCPUs (AMD EPYC).", "phonopy, phonon dispersion from given force constants (10 atoms): 2 s on 4 vCPUs (AMD EPYC).", "Together these used 2.9 vCPU-hours."]}}